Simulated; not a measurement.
{"material": "P3₁21 GaPO₄(0001) on R-3m KPrTe₂(0001)", "family": "junctions of semiconductors and insulators", "design": {"substrate": "KPrTe2", "film": "GaPO4", "fit": 1}, "method": "One abrupt interface between two stoichiometric slabs in vacuum, at 0 K, with the film strained to the substrate. Indices are on the axes of each space group's standard setting. Each crystal was relaxed beforehand in r²SCAN+rVV10 in VASP. The learned potential PET-MAD ranked its faces and endings, and with D3 chose the arrangement, and but for magnetic metals and some other magnets set the film's thinning and inner displacements and each slab's far face, which DFT holds as they are. r²SCAN+rVV10 in our DFT code (PAW, 480 eV, dipole correction) relaxed up to 6 Å on each side of the interface, and the same atoms of each slab alone, for up to three pairs of endings. The values are those of the pair with the highest work of separation less the cost of its two cuts, which is the potential's less what the bare slabs gain in DFT. Band edges are those of the unstrained bulk crystals in HSE06, plus any spin–orbit shift from r²SCAN in VASP, lined up by the atoms' potentials in each slab's middle, and followed to the interface along any field there.", "check_against_measurements": {"summary": "The valence offsets were compared with published measurements on 103 pairs, whatever face was measured, and the conduction offsets on 40, many of them derived from measured gaps. They were 0.91 and 0.93 eV off (root mean square). Half of the valence offsets were within 0.38 eV, but 19 missed by over 1 eV, and the worst by 3.9 eV. Sorted afterwards, those with a face that is said to be made neutral by a partly filled plane, or with a warning of a field, did no better than predicting no change, and those with a gap of over 6 eV were about 1.2 eV off. The work and the dipole are unchecked. About a fifth of the library was added after this comparison: most of its magnets, ordered alloys and semimetals, every crystal of over 24 atoms, and those with Pr, Nd or a noble gas.", "properties": {"valence offset": {"bar": "missed, with a mean error in a change of 0.92 eV, against a bar of 0.35 and 1.76 for predicting no change", "least_change_taken_as_resolved": "0.95 eV"}, "conduction offset": {"bar": "missed, with a mean error in a change of 0.70 eV, against a bar of 0.35 and 1.42 for predicting no change", "least_change_taken_as_resolved": "0.95 eV"}}}, "warnings": ["The 4f electrons of Pr are held in the core, as for a trivalent atom, by pslibrary's PAW files with an added f projector that was set by agreement with VASP.", "In real KPrTe₂, 4f levels can lie inside this gap, which may then be narrower, and neither code has them.", "Nothing tests how far the two crystals would react in time, or whether this interface could be grown. Other faces, endings or oxygen contents can give very different values."], "caution": "Some of these results are doubtful; see the notes after them.", "substrate": {"formula": "KPrTe2", "space_group": "R-3m", "lattice_lengths_A": [4.626, 4.626, 24.361], "face": "(0001)", "cells_in_the_ending": 2, "outer_planes_before_relaxing": "K, Te₂ at 2.3 Å", "on_the_relaxed_bare_face": "each element's outermost atom lies at a depth of 0.0 Å for K, 1.9 Å for Te and 3.7 Å for Pr", "hse06_gap_eV": 1.6, "r2scan_rvv10_gap_without_spin_orbit_coupling_eV": 1.53, "spin_orbit_coupling_included": true, "bare_ionisation_energy_eV": 2.29, "bare_electron_affinity_eV": 0.69}, "film": {"formula": "GaPO4", "space_group": "P3_121", "lattice_lengths_A": [4.842, 4.842, 11.032], "face": "(0001)", "cells_in_the_ending": 2, "outer_planes_before_relaxing": "Ga, O₂ at 0.6 Å, O₂ at 1.4 Å, P₂ at 1.8 Å", "on_the_relaxed_bare_face": "each element's outermost atom lies at a depth of 0.0 Å for O, 1.2 Å for Ga and 1.3 Å for P", "note": "The lattice lengths are the unstrained crystal's, and the bare levels the strained film's.", "hse06_gap_eV": 6.71, "r2scan_rvv10_gap_without_spin_orbit_coupling_eV": 5.38, "spin_orbit_coupling_included": true, "bare_ionisation_energy_eV": 10.27, "bare_electron_affinity_eV": 3.56}, "fit": "2 cells of GaPO₄(0001) on 2 of KPrTe₂(0001), with [1-210] along [11-20], in 37.1 Å² and 96 atoms; the film is strained by −4.5% and −4.5% in the plane and +2.9% along its normal", "values": {"valence_offset_eV": -2.1, "conduction_offset_eV": 3.01, "work_of_separation_J_per_m2": 1.25, "shortest_distance_across_A": 2.46, "interface_dipole_eV": 5.88, "alignment": "straddling (type I), with the lower conduction edge in KPrTe₂ and the higher valence edge in KPrTe₂"}, "standard_errors": {}, "definitions": {"valence_offset_eV": "The film's valence edge less the substrate's.", "conduction_offset_eV": "The film's conduction edge less the substrate's.", "work_of_separation_J_per_m2": "The energy to part the interface into two relaxed slabs, with the film still strained.", "shortest_distance_across_A": "The shortest distance between an atom of the substrate and one of the film.", "interface_dipole_eV": "How far joining raises the film's levels against the substrate's, from where a common vacuum level puts them."}, "search": ["the learned potential PET-MAD, with D3's dispersion, relaxed 32 placings, and has a work of separation of 1.33 J/m² for this one", "KPrTe₂(0001) is made neutral by a partly filled outer plane, and ends, before relaxing and in 2 cells of its face, in K, Te₂ at 2.3 Å", "GaPO₄(0001) is made neutral by a partly filled outer plane, and ends, before relaxing and in 2 cells of its face, in Ga, O₂ at 0.6 Å, O₂ at 1.4 Å, P₂ at 1.8 Å", "GaPO₄ is chiral, and the search may have laid it in either hand", "the potential has no spin, and was given La in place of Pr"], "other_endings": [], "bonding": "shortest distance across 2.46 Å (O–K, the film's atom first); contacts within 1.17 times their covalent radii and 0.7 Å of both atoms' shortest: O–K 10.8 per nm² at 2.46–2.82 Å, Ga–Te 2.7 per nm² at 2.66 Å, P–K 2.7 per nm² at 3.15 Å", "structure": {"cell_A": [[-2.313, 4.006, 0.0], [-6.939, -4.006, 0.0], [0.0, 0.0, 60.48]], "symbols": "K Te Te Pr Pr Te Te K K Te Te Pr Pr Te Te K K Te Te Pr Pr Te Te K Ga O O O O P P O O O O Ga Ga O O O O P P O O O O Ga Ga O O O O P P O O O O Ga Ga O O O O P P O O O O Ga Ga O O O O P P O O O O Ga Ga O O O O P P O O O O Ga", "substrate_atoms": 24, "positions_from_the_learned_potential_A": [[-4.65, -0.02, 7.18], [-6.96, -1.35, 9.12], [-4.61, 2.68, 9.09], [-2.3, 1.34, 10.91], [-6.96, 1.32, 10.92], [-4.63, -0.0, 12.71], [-2.31, 4.01, 12.71], [-4.63, 2.67, 14.99], [-6.94, -1.34, 14.99], [-6.94, 1.34, 17.27], [-2.31, 1.34, 17.27], [-9.25, -0.0, 19.05], [-4.63, -0.0, 19.05], [-4.63, 2.67, 20.83], [-6.94, -1.34, 20.83], [-2.31, 1.34, 23.11], [-6.94, 1.34, 23.11], [-4.63, 0.0, 25.39], [-9.25, 0.0, 25.39], [-6.93, -1.33, 27.1], [-2.34, -1.35, 27.24], [-2.23, 1.42, 29.17], [-4.7, -2.71, 28.74], [-4.83, -0.12, 30.75], [-6.72, 1.05, 52.67], [-4.85, 0.7, 53.3], [-8.39, 0.46, 53.07], [-6.05, -0.32, 51.6], [-1.26, -0.28, 51.81], [-4.56, 0.04, 51.92], [-9.02, -0.03, 51.67], [-3.79, -1.31, 51.88], [-8.38, -1.33, 51.19], [-3.9, 0.95, 50.9], [-6.15, -2.94, 50.72], [-4.42, 2.65, 50.26], [-6.94, -1.4, 50.04], [-1.25, -0.1, 49.28], [-5.88, -0.2, 49.2], [-5.45, 2.15, 48.7], [-7.74, -1.82, 48.43], [-6.02, 0.83, 48.08], [-1.39, 0.83, 48.08], [-2.86, 1.04, 47.7], [-5.18, -2.97, 47.7], [-5.34, 0.18, 46.87], [-0.71, 0.18, 46.87], [-3.67, 0.42, 46.18], [-8.3, 0.42, 46.18], [-3.04, -1.15, 45.52], [-7.66, -1.15, 45.52], [-3.54, 1.44, 44.67], [-5.86, -2.57, 44.67], [-4.47, 2.61, 44.29], [-6.78, -1.4, 44.29], [-1.24, -0.23, 43.93], [-5.86, -0.23, 43.93], [-3.04, -1.65, 43.07], [-7.66, -1.65, 43.07], [-5.99, 0.79, 42.41], [-1.36, 0.79, 42.41], [-3.03, 1.03, 41.72], [-5.34, -2.98, 41.72], [-5.18, 0.16, 40.9], [-0.55, 0.16, 40.9], [-3.71, 0.37, 40.51], [-8.33, 0.37, 40.51], [-3.11, -0.99, 40.16], [-7.74, -0.99, 40.16], [-3.51, 1.24, 39.27], [-5.83, -2.77, 39.27], [-4.53, 2.61, 38.62], [-6.84, -1.4, 38.62], [-1.19, -0.03, 37.98], [-5.82, -0.03, 37.98], [-5.43, 2.2, 37.09], [-7.75, -1.81, 37.09], [-5.95, 0.82, 36.74], [-1.34, 0.8, 36.67], [-2.75, 0.97, 36.08], [-7.41, 1.03, 36.34], [-5.21, 0.18, 35.58], [-0.58, 0.08, 35.55], [-3.7, 0.25, 34.57], [-8.16, 0.2, 34.93], [-2.62, -1.16, 34.01], [-7.33, -1.31, 34.35], [-3.13, 1.52, 32.97], [-5.59, -2.78, 33.43], [-4.21, 2.68, 32.67], [-6.25, -1.41, 33.25], [-0.95, -0.13, 32.37], [-5.2, -0.33, 33.18], [-5.08, 2.37, 31.5], [-7.05, -1.42, 31.89], [-1.57, 1.48, 31.72]], "relaxed_positions_A": [[-4.65, -0.02, 7.18], [-6.96, -1.35, 9.12], [-4.61, 2.68, 9.09], [-2.3, 1.34, 10.91], [-6.96, 1.32, 10.92], [-4.63, 0.0, 12.71], [-2.31, 4.01, 12.71], [-4.63, 2.67, 14.99], [-6.94, -1.34, 14.99], [-6.94, 1.34, 17.27], [-2.31, 1.34, 17.27], [-9.25, 0.0, 19.05], [-4.63, 0.0, 19.05], [-4.63, 2.67, 20.83], [-6.94, -1.34, 20.83], [-2.31, 1.34, 23.11], [-6.94, 1.34, 23.11], [-4.63, 0.0, 25.39], [-9.25, 0.0, 25.39], [-6.92, -1.33, 27.11], [-2.35, -1.34, 27.22], [-2.22, 1.41, 29.14], [-4.7, -2.71, 28.74], [-4.82, -0.11, 30.76], [-6.71, 1.05, 52.66], [-4.85, 0.69, 53.28], [-8.38, 0.46, 53.05], [-6.05, -0.32, 51.58], [-1.26, -0.29, 51.79], [-4.56, 0.03, 51.9], [-9.02, -0.04, 51.66], [-3.79, -1.32, 51.87], [-8.38, -1.34, 51.17], [-3.9, 0.94, 50.88], [-6.15, -2.94, 50.7], [-4.42, 2.65, 50.25], [-6.94, -1.4, 50.02], [-1.25, -0.11, 49.26], [-5.88, -0.2, 49.18], [-5.44, 2.14, 48.68], [-7.74, -1.82, 48.41], [-6.01, 0.83, 48.06], [-1.39, 0.83, 48.06], [-2.86, 1.03, 47.68], [-5.17, -2.97, 47.68], [-5.33, 0.18, 46.85], [-0.71, 0.18, 46.85], [-3.67, 0.41, 46.16], [-8.3, 0.41, 46.16], [-3.03, -1.16, 45.51], [-7.66, -1.16, 45.51], [-3.54, 1.43, 44.65], [-5.85, -2.57, 44.65], [-4.46, 2.6, 44.28], [-6.78, -1.41, 44.28], [-1.23, -0.23, 43.91], [-5.86, -0.23, 43.91], [-3.03, -1.65, 43.05], [-7.66, -1.65, 43.05], [-5.99, 0.78, 42.39], [-1.36, 0.78, 42.39], [-3.02, 1.02, 41.7], [-5.34, -2.99, 41.7], [-5.18, 0.16, 40.88], [-0.55, 0.16, 40.88], [-3.7, 0.36, 40.5], [-8.33, 0.36, 40.5], [-3.11, -1.0, 40.14], [-7.74, -1.0, 40.14], [-3.51, 1.24, 39.25], [-5.82, -2.77, 39.25], [-4.52, 2.6, 38.6], [-6.83, -1.4, 38.6], [-1.19, -0.04, 37.96], [-5.82, -0.04, 37.96], [-5.43, 2.2, 37.07], [-7.74, -1.81, 37.07], [-5.95, 0.82, 36.72], [-1.34, 0.79, 36.66], [-2.75, 0.97, 36.07], [-7.41, 1.03, 36.33], [-5.21, 0.16, 35.57], [-0.58, 0.08, 35.53], [-3.7, 0.24, 34.57], [-8.16, 0.19, 34.91], [-2.63, -1.17, 34.01], [-7.34, -1.32, 34.33], [-3.13, 1.51, 32.97], [-5.59, -2.79, 33.42], [-4.21, 2.68, 32.67], [-6.25, -1.42, 33.23], [-0.95, -0.13, 32.38], [-5.2, -0.33, 33.17], [-5.06, 2.38, 31.49], [-7.05, -1.43, 31.87], [-1.57, 1.47, 31.72]], "largest_force_eV_per_A": 0.042}, "notes_on_the_results": {"warnings": ["KPrTe₂'s bare levels, and so the dipole, are those of its partly filled plane, and may be far from a real surface's. So may the line-up, where the crystals hardly bond.", "Alone, the slab of GaPO₄ has states deep in its gap, as a face that isn't fully reconstructed does. Its bare levels, the dipole and the work may therefore be far from a real surface's, and so may the line-up where the crystals hardly bond.", "Alone, the slab of GaPO₄ has rearranged, moving an atom of Ga by 1.9 Å. Its bare levels are that slab's, and the work is measured against it."]}, "run_times": ["structure search with the learned potential PET-MAD and D3 (96 atoms): 373 s on 16 vCPUs (AMD EPYC).", "r²SCAN+rVV10 potentials and edges of a bulk crystal in our DFT code, 2 runs (4 to 18 atoms): 7 to 11 s each on 16 vCPUs (AMD EPYC, Intel Xeon).", "HSE06 band edges of a bulk crystal in our DFT code (4 atoms): 36 s on 16 vCPUs (AMD EPYC).", "HSE06 band edges of a bulk crystal in our DFT code (18 atoms): 16 s on 16 vCPUs (AMD EPYC).", "r²SCAN+rVV10 relaxation of a slab in our DFT code, 3 runs (24 to 96 atoms): 46 to 152 s each on 16 vCPUs (AMD EPYC, Intel Xeon).", "r²SCAN+rVV10 single point of a slab in our DFT code, 3 runs (24 to 96 atoms): 26 to 332 s each on 16 vCPUs (AMD EPYC, Intel Xeon)."]}